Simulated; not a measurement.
{"formula": "FrSbCl4", "space_group": "C2/m", "property": "orbital make-up of the electronic states", "method": {"name": "r²SCAN+rVV10, with Löwdin's projections of the states", "program": "our DFT code", "known_error": "In our tests on 61 crystals, our DFT code and VASP agreed within 0.05 eV on a centre and 1 point on a share nine times in ten, but another choice of orbitals often changes a share by 10 to 60% of itself, and typically moves a centre by 0.1 eV, or by 0.3 for an early metal's d and 0.7 for a metal's p."}, "notes": ["Our DFT code projects the states on free atoms' orbitals, made orthogonal by Löwdin's method, and our own script averages over energy, so counts and shares are approximate.", "A shell's centre is the mean energy of the middle 80% of its filled states, over all its element's atoms, and its marks are the means around their 10% and 90% points. Its count includes its share of the bonds, so a formally empty shell has one too.", "Energies are from the valence-band top, and states are counted down to −17 eV. A shell may have gaps between its marks, so its centre is a mean and needn't be a level. Weight in a distant band can pull a mark far out, and the centre too.", "The shares of the highest filled and the lowest empty state are means over any states that are degenerate with them. Those within 0.3 eV can differ, since a flatter band nearby can outweigh that state.", "The rest of the states lies in shells that aren't named, such as most elements' outer s, or in no orbital, as between the atoms. Most metals' empty p shells aren't projected on, so their neighbours' counts and shares take in part of that weight.", "These states are calculated without spin–orbit coupling, which would split Sb 5p.", "The remaining notes are on the crystal's structure and ground state.", "Nearly all the compounds of Fr from which the hull is built are copies of like elements' compounds, so a missing competing phase is likelier than usual.", "The gap of a halide in r²SCAN+rVV10 is typically 25 to 35% too narrow, by our tests.", "With spin–orbit coupling a gap in r²SCAN+rVV10 is usually too narrow, so it needn't be nearer the real one than the gap without."], "structure": {"cell": {"a": 12.494, "b": 7.359, "c": 8.969, "beta": 115.16}, "sites": [["Fr", "4i", 0.1157, 0, 0.3702], ["Sb", "4i", 0.3852, 0, 0.1072], ["Cl", "4g", 0, 0.2431, 0], ["Cl", "4i", 0.4274, 0, 0.6508], ["Cl", "8j", 0.1788, 0.2469, 0.7577]], "relaxed_in": "r²SCAN+rVV10", "starting_structure": "a guess, made by putting other elements into another crystal's structure, with its cell estimated from like compounds, by learned potentials and a fit to DFT's volumes"}, "values": {"filled_shells": {"Sb 5s": {"electrons_per_atom": 1.9, "centre_eV": -6.91, "lower_mark_eV": -12.3, "upper_mark_eV": -0.2}, "Sb 5p": {"electrons_per_atom": 2.0, "centre_eV": null, "lower_mark_eV": null, "upper_mark_eV": -2.0}, "Cl 3p": {"electrons_per_atom": 5.5, "centre_eV": -1.91, "lower_mark_eV": -3.9, "upper_mark_eV": -0.7}}, "shares_within_0.3_eV_of_the_valence_band_top_percent": {"Cl 3p": 74, "Sb 5s": 18, "Sb 5p": 6, "the rest": 2}, "shares_within_0.3_eV_of_the_conduction_band_bottom_percent": {"Sb 5p": 61, "Cl 3p": 24, "Sb 5s": 2, "the rest": 14}, "shares_of_the_highest_filled_state_percent": {"Cl 3p": 74, "Sb 5s": 18, "Sb 5p": 6, "the rest": 2}, "shares_of_the_lowest_empty_state_percent": {"Sb 5p": 60, "Cl 3p": 22, "Sb 5s": 3, "the rest": 16}}, "ground_state": {"method": "r²SCAN+rVV10", "program": "our DFT code", "energy_above_hull_meV_per_atom": 11, "magnetic_order": "none"}, "notes_on_the_results": {"notes": ["Part of Sb 5p lies far down, among the s bands, which pull its lower mark down to −14.4 eV, and can pull its centre too, which comes out at −4.75 eV, so neither is given as a value."]}, "run_times": {"this_property": ["Our DFT code, r²SCAN+rVV10 single point with density of states (12 atoms, 48 k-points, 567-point k-mesh for the density of states): 74 s on 16 vCPUs (Intel Xeon)."]}}